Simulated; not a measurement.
{"reaction": "C6H5NH2 + Si(OCH3)(OSiH3)3 → CH3OH + Si(OSiH3)3(NHC6H5)", "site": "Si(OCH3)(OSiH3)3 stands for a methoxy group. The surface is silica.", "what": "Exchange. It breaks H–N and Si–O, and makes H–O and Si–N.", "about": "In area-selective deposition, unwanted growth often starts at a few sites or flaws of the surface that should stay bare. This is one first reaction at such a site, of a precursor, a fragment of one, an inhibitor, a co-reactant or a by-product. The second reactant is a small molecule that stands for one site of a surface, and its other groups only cap the bonds that would go on into the solid. It's free in the gas, so it lacks the solid's stiffness, crowding and neighbouring sites, and a cap that bends round and binds can set a value or a trend. Each molecule is taken as a monomer, though some dimerise, as many of Al's do. The entropies and rates are those of two free molecules, so they don't give a chance of sticking to a surface. The reaction was listed by rule, so the same pair may react faster in another way, and its molecules may never have been made. A complex may be held by a cap, and needn't be the lowest. Formulas show which atoms were joined at the start, and no multiple bonds.", "method": {"program": "PySCF 2.15.1, in Gaussian basis sets with density fitting. Elements beyond Kr have scalar-relativistic core potentials, and lighter ones no relativity.", "search": "The learned potential OrbMol-v2 searched each molecule's shapes, conformers and spins. It sought the path from random guesses with the bonds half made, and by drawing the free molecules together, and followed each saddle down on both sides. Isomers of one complex are taken to interconvert freely.", "structures": "The lowest few forms of each molecule and the lowest path's saddles were relaxed in ωB97X-D3(BJ), in def2-TZVP with def2-SVP on C and H. So were that path's intermediates, and the reactants' complex and the deepest one where the potential binds them by over 34 kJ/mol, in one whole spin. That functional also gave the harmonic vibrations (by finite differences), the dipoles, the Mayer bond orders and the Hirshfeld charges, whose free atoms are spherical, spin-restricted Hartree–Fock ones.", "energies": "Single points on those structures in def2-TZVPD, with no counterpoise correction. ωB97M-V is the main method, and each molecule has the spin that is lowest in it. Open shells are unrestricted, and so is a singlet saddle, pair's complex or molecule with a partly filled d shell, where ωB97X-D3(BJ) finds that lower. Those states were tested for stability only in that functional, from which the others start. The d⁰ molecules of Cr, Ru and Os were tested too, unless a doubt says otherwise, but are taken as open shells only where all four functionals prefer that by 8 kJ/mol or more, since exact exchange favours it. Other singlet molecules are restricted and untested. r²SCAN has no exact exchange, and usually puts barriers too low. Spin–orbit coupling is left out, but for the levels of free O, OH and halogen atoms, which are from separate first-order PBE0 runs in our DFT code.", "thermal_terms": "Ideal gases at 1 bar, of rigid rotors with unscaled harmonic vibrations, each in one conformer. The entropy of modes under about 100 cm⁻¹ is damped by Grimme's formula. All the methods share these terms.", "rates": "Transition-state theory from the free reactants over each saddle, with Eckart's tunnelling. That is in series with their meeting, as hard spheres 5 Å across, and with the products' parting, by detailed balance with such a meeting (or for a single product, with its falling apart at kT/h). They're forward rates, in the limit of high pressure, with any complex in a steady state. An error of 10 kJ/mol changes one eightfold at 300 °C. The shared entropies' error can be tenfold too, and isn't in the spread."}, "known_errors": ["Against measurements on small molecules, ωB97M-V missed three of our five marks. Its reaction enthalpies are off by 7 kJ/mol on average (8%) in 27 cases with no transition metal, which passed, and by 20 (24%) in 14 with one, which missed. Its 16 rates of abstraction are off threefold on average, which passed. Its 12 other rates are off twentyfold, and their changes between like cases by 106%, which missed. The worst are its only two of transition metals: Ti(NMe2)4 with NH3 is ten million times too slow, for no known reason, and Fe(CO)4 with H2, which changes spin, 20,000 times too fast. Its 20 activation energies are off by 7 kJ/mol (42%), which missed. In that order CCSD(T), which lacks that Ti case, is off by 6%, 16%, elevenfold, eightfold and 21%. Four more cases have no calculated rate. Nearly all the rates are of silanes and germanes, and none is of Mo, W, Ru, Rh or Ir, nor of an exchange between centres, a silylation, an addition to an oxo or a transfer of O.", "In 47 random cases with a rate, most of them small, a separate search from other random starts gave one over ten times higher in 1 (2%), by 300,000 times, and over ten times lower in 2.", "DFT refines only the potential's lowest saddle for a stage, unless that fails. ", "No site's model was checked against a measurement on a surface. So a small difference between two sites may be chance."], "molecules": {"C6H5NH2": {"spin": "singlet", "reacting_bonds": ["H–N 1.01 Å, order 0.98"], "dipole_D": 1.51, "symmetry_number": 1}, "Si(OCH3)(OSiH3)3": {"spin": "singlet", "reacting_bonds": ["Si–O 1.62 Å, order 1.24"], "charges_e": ["Si +0.60"], "dipole_D": 1.13, "symmetry_number": 1}, "CH3OH": {"spin": "singlet", "reacting_bonds": ["H–O 0.96 Å, order 0.98"], "dipole_D": 1.78, "symmetry_number": 1}, "Si(OSiH3)3(NHC6H5)": {"spin": "singlet", "reacting_bonds": ["Si–N 1.71 Å, order 1.18"], "charges_e": ["Si +0.59"], "dipole_D": 1.38, "symmetry_number": 1}}, "reaction_enthalpy_at_298_K_kJ_mol": {"ωB97M-V": 39.7, "PW6B95-D3(BJ)": 36.5, "PBE0-D3(BJ)": 35.8, "r²SCAN-D4": 42.5, "range": "6.7 kJ/mol, 17% of their mean size", "signs": "agree"}, "of_which_zero_point_kJ_mol": -1.0, "reaction_entropy_at_298_K_J_mol_K": -32.0, "ωB97M-V_reaction_free_energy_at_1_bar_kJ_mol": {"100 °C": 51.6, "200 °C": 54.5, "300 °C": 57.5, "400 °C": 60.4}, "paths": [{"whole_spin": "singlet", "tries": 200, "path": "The lowest found. A lower one may exist.", "stages": [{"saddle_between": "the reactants' complex and the products' complex, by descents in DFT", "imaginary_mode_cm-1": "164i", "enthalpy_over_the_free_reactants_at_298_K_kJ_mol": {"ωB97M-V": 117.8, "PW6B95-D3(BJ)": 117.2, "PBE0-D3(BJ)": 119.6, "r²SCAN-D4": 125.8, "range": "8.6 kJ/mol, 7% of their mean size", "signs": "agree"}, "of_which_zero_point_kJ_mol": 12.6, "entropy_at_298_K_J_mol_K": -254.1, "parting": ["H–N 1.02 Å, order 0.89", "Si–O 2.22 Å, order 0.23"], "forming": ["H–O 2.02 Å, order 0.04", "Si–N 1.90 Å, order 0.77"], "charge_on_the_first_reactants_atoms_e": 0.47, "structure_Å": "N 0.00 0.00 0.00; H 0.82 -0.23 -0.56; H -0.29 0.96 -0.18; C -1.10 -0.93 -0.25; C -2.41 -0.47 -0.24; H -2.62 0.60 -0.08; C -3.45 -1.38 -0.41; H -4.48 -1.02 -0.40; C -3.17 -2.73 -0.59; H -3.99 -3.45 -0.71; C -1.85 -3.18 -0.59; H -1.63 -4.24 -0.72; C -0.80 -2.28 -0.42; H 0.24 -2.62 -0.40; C 3.42 -0.64 -0.35; H 3.22 0.19 -1.05; H 3.54 -1.57 -0.94; H 4.39 -0.43 0.15; O 2.38 -0.79 0.58; Si 0.65 -0.08 1.78; O -0.82 0.22 2.44; Si -1.86 -0.79 3.22; H -3.18 -0.10 3.25; H -1.41 -1.04 4.61; H -2.01 -2.08 2.50; O 1.04 -1.54 2.32; Si 2.39 -2.39 1.68; H 2.27 -3.16 0.39; H 2.18 -3.56 2.63; H 3.80 -2.05 2.05; O 1.46 1.29 2.05; Si 3.06 1.69 2.08; H 3.52 2.06 0.72; H 3.17 2.88 2.95; H 3.89 0.59 2.63"}], "lowest_complexes_found": [{"what": "the reactants' complex", "enthalpy_over_the_free_reactants_at_298_K_kJ_mol": {"ωB97M-V": -31.4, "PW6B95-D3(BJ)": -33.6, "PBE0-D3(BJ)": -30.2, "r²SCAN-D4": -27.3, "range": "6.3 kJ/mol, 21% of their mean size", "signs": "agree"}, "entropy_at_298_K_J_mol_K": -197.6, "parting": ["H–N 1.01 Å, order 0.95", "Si–O 1.63 Å, order 1.21"], "forming": ["H–O 2.26 Å, order 0.00", "Si–N 3.33 Å, order 0.03"], "charge_on_the_first_reactants_atoms_e": 0.1}]}], "rates": {"°C": [100, 200, 300, 400], "log10_rate_constant_cm3_per_molecule_and_s": {"ωB97M-V": [-36.1, -32.3, -29.8, -28.0], "PW6B95-D3(BJ)": [-36.0, -32.2, -29.7, -27.9], "PBE0-D3(BJ)": [-36.3, -32.5, -30.0, -28.1], "r²SCAN-D4": [-37.2, -33.2, -30.5, -28.6], "range": [1.2, 1.0, 0.8, 0.7]}, "ωB97M-V_log10_chance_per_collision": [-26.5, -22.8, -20.3, -18.6], "ωB97M-V_limited_at_300_°C_by": "a saddle", "ωB97M-V_tunnelling_factor_at_the_highest_saddle": [1.0, 1.0, 1.0, 1.0]}, "doubts": ["Some of these results are doubtful; see the notes after them."], "notes_on_the_results": {"doubts": ["The highest saddle is also held by another of the model's groups (O–Si 1.95 Å, order 0.49). Unless that is a neighbouring group of the site itself, a surface may not offer it, so the saddle may lie too low."]}, "run_times": ["search over shapes, conformers and spins, with the learned potential OrbMol-v2, 3 runs (6 to 21 atoms): 12 to 102 s each on 4 vCPUs (AMD EPYC).", "ωB97X-D3(BJ) relaxations and vibrations, and single points in four functionals, in PySCF, 2 runs (6 to 14 atoms): 31 to 452 s each on 4 vCPUs (AMD EPYC).", "ωB97X-D3(BJ) relaxations and vibrations, and single points in four functionals, in PySCF (21 atoms): 1,387 s on 16 vCPUs (AMD EPYC).", "search over shapes, conformers and spins, with the learned potential OrbMol-v2 (29 atoms): 130 s on 16 vCPUs (Intel Xeon).", "ωB97X-D3(BJ) relaxations and vibrations, and single points in four functionals, in PySCF (29 atoms): 2,360 s on 32 vCPUs (AMD EPYC).", "search for a reaction's path, with the learned potential OrbMol-v2, 2 runs (35 atoms): 2,461 to 2,839 s each on 16 vCPUs (AMD EPYC).", "ωB97X-D3(BJ) saddle search and vibrations, and single points in four functionals, in PySCF (35 atoms): 7,824 s on 32 vCPUs (AMD EPYC).", "ωB97X-D3(BJ) relaxation of a complex, its vibrations, and single points in four functionals, in PySCF (35 atoms): 5,261 s on 32 vCPUs (AMD EPYC)."]}